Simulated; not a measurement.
{"formula": "Pd16Se7", "space_group": "I-43m", "property": "electric field gradients and quadrupole couplings", "method": {"name": "r²SCAN", "program": "dft", "known_error": "In our tests on 74 crystals, 83 quadrupole couplings of various elements lay typically 10% from the measured ones, and within 25% four times in five, though small ones can be far off."}, "notes": ["The gradients are for atoms at rest. Vzz is the tensor's principal value of largest size. A site's number counts its element's sites in the structure's order."], "caution": "Some of these results are doubtful; see the notes after them.", "values": {"sites": {"Pd1": {"Vzz_1e21_V_per_m2": null}, "Pd2": {"Vzz_1e21_V_per_m2": null}, "Se1": {"Vzz_1e21_V_per_m2": 2.5, "asymmetry": 0.0, "Vzz_axis": "along ⟨100⟩"}, "Se2": {"Vzz_1e21_V_per_m2": 2.84, "asymmetry": 0.0, "Vzz_axis": "along ⟨111⟩"}}}, "structure": {"cell": {"a": 9.256}, "sites": [["Pd", "8c", 0.1246, 0.1246, 0.1246], ["Pd", "24g", 0.1726, 0.1726, 0.4208], ["Se", "6b", 0, 0.5, 0.5], ["Se", "8c", 0.3504, 0.3504, 0.3504]], "relaxed_in": "r²SCAN", "starting_structure": "a guess, made by putting other elements into another crystal's structure, and relaxing or resizing it with learned potentials"}, "ground_state": {"method": "r²SCAN", "program": "dft", "energy_above_hull_meV_per_atom": 22, "magnetic_order": "none"}, "notes_on_the_results": {"notes": ["In 10²¹ V/m², Vzz comes out as +2.02 (asymmetry 0.00) at Pd1 and +4.23 (asymmetry 0.15) at Pd2. That isn't given as a value, since it's what is left of large parts that cancel, on which our codes have disagreed.", "At Se2, a coarser mesh of k-points changes the gradient by 6%.", "By Löwdin's projections, Se1's p orbital along the axis of Vzz holds 1.43 electrons, and the two across it 1.43 each on average; Se2's p orbital along the axis of Vzz holds 1.44 electrons, and the two across it 1.45 each on average. These counts move charge from anions to cations, so they compare only between sites with like neighbours, and to about 0.03 electron. In our tests an imbalance of under 0.2 electron followed the gradient poorly."]}, "run_times": {"this_property": ["r²SCAN single point with electric field gradients (23 atoms, 8×8×8 k-mesh): 21 s on 16 vCPUs (AMD EPYC).", "r²SCAN single point with electric field gradients (23 atoms, 6×6×6 k-mesh): 52 s on 4 vCPUs (AMD EPYC).", "r²SCAN single point (23 atoms, 6×6×6 k-mesh): 79 s on 4 vCPUs (AMD EPYC).", "Together these used 14 vCPU-minutes."]}}